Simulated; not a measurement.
{"material": "R-3m MgCN₂(01-12) on F-43m ZnTe(100)", "family": "junctions of semiconductors and insulators", "design": {"substrate": "ZnTe", "film": "MgCN2", "fit": 1}, "method": "One abrupt interface between two stoichiometric slabs in vacuum, at 0 K, with the film strained to the substrate. Indices are on the axes of each space group's standard setting. Each crystal was relaxed beforehand in r²SCAN+rVV10 in VASP. The learned potential PET-MAD ranked its faces and endings, and with D3 chose the arrangement, and but for magnetic metals and some other magnets set the film's thinning and inner displacements and each slab's far face, which DFT holds as they are. r²SCAN+rVV10 in our DFT code (PAW, 480 eV, dipole correction) relaxed up to 6 Å on each side of the interface, and the same atoms of each slab alone, for up to three pairs of endings. The values are those of the pair with the highest work of separation less the cost of its two cuts, which is the potential's less what the bare slabs gain in DFT. Band edges are those of the unstrained bulk crystals in HSE06, plus any spin–orbit shift from r²SCAN in VASP, lined up by the atoms' potentials in each slab's middle, and followed to the interface along any field there.", "check_against_measurements": {"summary": "The valence offsets were compared with published measurements on 103 pairs, whatever face was measured, and the conduction offsets on 40, many of them derived from measured gaps. They were 0.91 and 0.93 eV off (root mean square). Half of the valence offsets were within 0.38 eV, but 19 missed by over 1 eV, and the worst by 3.9 eV. Sorted afterwards, those with a face that is said to be made neutral by a partly filled plane, or with a warning of a field, did no better than predicting no change, and those with a gap of over 6 eV were about 1.2 eV off. The work and the dipole are unchecked. About a fifth of the library was added after this comparison: most of its magnets, ordered alloys and semimetals, every crystal of over 24 atoms, and those with Pr, Nd or a noble gas.", "properties": {"valence offset": {"bar": "missed, with a mean error in a change of 0.92 eV, against a bar of 0.35 and 1.76 for predicting no change", "least_change_taken_as_resolved": "0.95 eV"}, "conduction offset": {"bar": "missed, with a mean error in a change of 0.70 eV, against a bar of 0.35 and 1.42 for predicting no change", "least_change_taken_as_resolved": "0.95 eV"}}}, "known_limit": "Our DFT code often warns that a k-mesh, which is shifted off Γ, lacks the crystal's symmetry. For 107 bulk crystals with that warning, the HSE06 gaps were within 0.1 eV of VASP's. Its effect on the slabs is untested.", "warnings": ["Nothing tests how far the two crystals would react in time, or whether this interface could be grown. Other faces, endings or oxygen contents can give very different values."], "caution": "Some of these results are doubtful; see the notes after them.", "substrate": {"formula": "ZnTe", "space_group": "F-43m", "lattice_lengths_A": [6.085, 6.085, 6.085], "face": "(100)", "cells_in_the_ending": 2, "outer_planes_before_relaxing": "Zn, Te₂ at 1.5 Å", "on_the_relaxed_bare_face": "each element's outermost atom lies at a depth of 0.0 Å for Zn and 0.0 Å for Te", "hse06_gap_eV": 2.03, "r2scan_rvv10_gap_without_spin_orbit_coupling_eV": 1.83, "spin_orbit_coupling_included": true, "bare_ionisation_energy_eV": 5.19, "bare_electron_affinity_eV": 3.15}, "film": {"formula": "MgCN2", "space_group": "R-3m", "lattice_lengths_A": [3.243, 3.243, 14.116], "face": "(01-12)", "cells_in_the_ending": 1, "outer_planes_before_relaxing": "N, MgC at 0.5 Å, N at 0.9 Å, N at 2.6 Å", "on_the_relaxed_bare_face": "each element's outermost atom lies at a depth of 0.0 Å for N, 0.4 Å for C and 0.5 Å for Mg", "note": "The lattice lengths are the unstrained crystal's, and the bare levels the strained film's.", "hse06_gap_eV": 5.03, "r2scan_rvv10_gap_without_spin_orbit_coupling_eV": 4.21, "spin_orbit_coupling_included": false, "bare_ionisation_energy_eV": 6.2, "bare_electron_affinity_eV": 1.18}, "fit": "7 cells of MgCN₂(01-12) on 6 of ZnTe(100), with [20-2-1] along [001], in 111.1 Å² and 268 atoms; the film is strained by +1.2% and −4.6% in the plane and +1.2% along its normal", "values": {"valence_offset_eV": -2.01, "conduction_offset_eV": 0.99, "work_of_separation_J_per_m2": 0.36, "shortest_distance_across_A": 2.11, "interface_dipole_eV": -0.99, "alignment": "straddling (type I), with the lower conduction edge in ZnTe and the higher valence edge in ZnTe"}, "standard_errors": {}, "definitions": {"valence_offset_eV": "The film's valence edge less the substrate's.", "conduction_offset_eV": "The film's conduction edge less the substrate's.", "work_of_separation_J_per_m2": "The energy to part the interface into two relaxed slabs, with the film still strained.", "shortest_distance_across_A": "The shortest distance between an atom of the substrate and one of the film.", "interface_dipole_eV": "How far joining raises the film's levels against the substrate's, from where a common vacuum level puts them."}, "search": ["the learned potential PET-MAD, with D3's dispersion, relaxed 32 placings of 2 pairs of endings, and has a work of separation of 0.36 J/m² for this one", "ZnTe(100) is made neutral by a partly filled outer plane, and ends, before relaxing and in 2 cells of its face, in Zn, Te₂ at 1.5 Å", "MgCN₂ ends, before relaxing and in one cell of its face, in N, MgC at 0.5 Å, N at 0.9 Å, N at 2.6 Å"], "other_endings": ["in the same DFT with ZnTe ending in Te, Zn₂ at 1.5 Å, which ranks 0.44 J/m² behind: valence offset +0.01 eV, conduction offset +3.00 eV, dipole +0.04 eV and work of separation 0.15 J/m², with a bare ionisation energy of 6.17 eV for ZnTe and N–Te nearest across (its joined cell's furthest atom, of Zn, moved 0.65 Å)"], "bonding": "shortest distance across 2.11 Å (N–Zn, the film's atom first); contacts within 1.17 times their covalent radii and 0.7 Å of both atoms' shortest: N–Zn 1.8 per nm² at 2.11–2.15 Å", "structure": {"cell_A": [[4.303, 4.303, 0.0], [-12.909, 12.909, 0.0], [0.0, 0.0, 48.0]], "symbols": "Zn Te Te Zn Zn Te Te Zn Zn Te Te Zn Zn Te Te Zn Zn Te Te Zn Zn Te Te Zn Zn Te Te Zn Zn Te Te Zn Zn Te Te Zn Zn Te Te Zn Zn Te Te Zn Zn Te Te Zn Zn Te Te Zn Zn Te Te Zn Zn Te Te Zn Zn Te Te Zn Zn Te Te Zn Zn Te Te Zn N Mg C N N Mg C N N Mg C N N Mg C N N Mg C N N Mg C N N Mg C N N Mg C N N Mg C N N Mg C N N Mg C N N Mg C N N Mg C N N Mg C N N Mg C N N Mg C N N Mg C N N Mg C N N Mg C N N Mg C N N Mg C N N Mg C N N Mg C N N Mg C N N Mg C N N Mg C N N Mg C N N Mg C N N Mg C N N Mg C N N Mg C N N Mg C N N Mg C N N Mg C N N Mg C N N Mg C N N Mg C N N Mg C N N Mg C N N Mg C N N Mg C N N Mg C N N Mg C N N Mg C N N Mg C N N Mg C N N Mg C N N Mg C N N Mg C N", "substrate_atoms": 72, "positions_from_the_learned_potential_A": [[-4.31, 4.31, 6.51], [0.0, 6.18, 6.55], [0.0, 2.44, 6.56], [-2.15, 6.45, 8.15], [-2.15, 2.15, 8.15], [-2.16, 4.3, 9.68], [2.17, 4.3, 9.68], [-4.3, 4.3, 11.21], [-0.0, 4.3, 11.21], [-0.0, 6.45, 12.73], [-0.0, 2.15, 12.73], [-2.15, 6.45, 14.25], [-2.15, 2.15, 14.25], [-2.15, 4.3, 15.77], [2.15, 4.3, 15.77], [-4.3, 4.3, 17.29], [-0.0, 4.3, 17.29], [0.01, 6.47, 18.85], [0.0, 2.18, 18.76], [-2.14, 6.44, 20.43], [-2.08, 2.2, 20.37], [-2.17, 4.29, 22.0], [2.55, 4.31, 21.81], [0.25, 4.71, 22.7], [-8.61, 8.61, 6.51], [-4.3, 10.48, 6.55], [-4.3, 6.74, 6.56], [-6.45, 10.76, 8.15], [-6.45, 6.46, 8.15], [-6.47, 8.61, 9.68], [-2.14, 8.61, 9.68], [-8.61, 8.61, 11.21], [-4.3, 8.61, 11.21], [-4.3, 10.76, 12.73], [-4.3, 6.45, 12.73], [-6.45, 10.76, 14.25], [-6.45, 6.45, 14.25], [-6.45, 8.61, 15.77], [-2.15, 8.61, 15.77], [-8.61, 8.61, 17.29], [-4.3, 8.61, 17.29], [-4.31, 10.73, 18.78], [-4.32, 6.45, 18.87], [-6.43, 10.71, 20.32], [-2.22, 10.72, 20.4], [-6.87, 8.61, 21.86], [-2.14, 8.61, 22.03], [-4.56, 8.19, 22.72], [-0.0, 0.01, 6.51], [-8.6, 14.78, 6.55], [-8.6, 11.05, 6.56], [-10.75, 15.06, 8.15], [-10.76, 10.76, 8.15], [-10.77, 12.91, 9.68], [-6.44, 12.91, 9.68], [0.0, 0.0, 11.21], [-8.61, 12.91, 11.21], [-8.61, 15.06, 12.73], [-8.61, 10.76, 12.73], [2.15, 2.15, 14.25], [-10.76, 10.76, 14.25], [-10.76, 12.91, 15.77], [-6.45, 12.91, 15.77], [0.0, 0.0, 17.29], [-8.61, 12.91, 17.29], [-8.62, 15.05, 18.77], [-8.6, 10.77, 18.78], [2.12, 2.2, 20.3], [-6.47, 15.06, 20.3], [-11.05, 12.94, 21.81], [-6.19, 12.88, 21.82], [-8.63, 12.89, 21.72], [-9.65, 9.82, 41.49], [-8.66, 11.61, 41.03], [-6.45, 13.77, 41.15], [-7.57, 13.41, 40.76], [-8.9, 11.56, 38.89], [-7.21, 10.29, 38.51], [-5.06, 12.43, 38.46], [-6.14, 12.08, 38.02], [-7.62, 10.23, 36.34], [-6.5, 11.98, 35.85], [-8.66, 9.83, 35.85], [-5.4, 13.73, 35.35], [-7.53, 15.09, 33.7], [-5.8, 13.77, 33.21], [-7.96, 11.62, 33.21], [-4.08, 12.44, 32.71], [-6.22, 13.81, 31.06], [-4.49, 12.48, 30.57], [-7.26, 13.41, 30.57], [-7.68, 9.93, 30.07], [-9.77, 11.14, 28.36], [-8.04, 9.88, 27.91], [-5.9, 12.03, 27.95], [-6.99, 11.68, 27.55], [-8.28, 9.86, 25.64], [-7.2, 11.65, 25.42], [-9.43, 9.51, 25.36], [-6.25, 13.46, 25.12], [-10.26, 12.9, 41.49], [-9.28, 14.68, 41.03], [-11.37, 12.55, 41.15], [-8.18, 16.49, 40.76], [-9.51, 14.63, 38.89], [-7.82, 13.36, 38.51], [-9.98, 11.2, 38.46], [-6.75, 15.15, 38.02], [-8.23, 13.31, 36.34], [-7.12, 15.05, 35.85], [-9.27, 12.9, 35.85], [-10.31, 12.5, 35.35], [0.46, 0.96, 33.7], [-10.72, 12.54, 33.21], [-8.57, 14.69, 33.21], [-9.0, 11.21, 32.71], [-11.13, 12.58, 31.06], [-9.41, 11.25, 30.57], [-12.17, 12.18, 30.57], [-8.3, 13.0, 30.07], [-10.44, 14.21, 28.36], [-8.7, 12.94, 27.93], [-6.57, 15.1, 27.97], [-7.67, 14.76, 27.58], [-8.94, 12.88, 25.63], [-7.89, 14.7, 25.46], [-10.08, 12.52, 25.35], [-11.21, 12.17, 25.08], [2.03, 3.06, 41.49], [3.02, 4.85, 41.03], [0.93, 2.71, 41.15], [-0.19, 2.35, 40.76], [2.78, 4.8, 38.89], [-8.44, 16.43, 38.51], [-10.59, 14.28, 38.46], [-11.67, 13.92, 38.02], [-8.85, 16.38, 36.34], [0.87, 0.91, 35.85], [3.02, 3.07, 35.85], [1.98, 2.66, 35.35], [-0.15, 4.03, 33.7], [1.57, 2.7, 33.21], [3.72, 4.86, 33.21], [-9.61, 14.29, 32.71], [1.16, 2.74, 31.06], [-10.02, 14.33, 30.57], [0.12, 2.34, 30.57], [-8.91, 16.08, 30.07], [1.88, 4.4, 28.39], [-9.34, 16.02, 27.92], [-11.52, 13.87, 27.92], [0.3, 0.63, 27.47], [-9.66, 15.94, 25.62], [0.07, 0.52, 25.33], [2.13, 2.68, 25.24], [1.01, 2.35, 24.89], [-3.5, 4.91, 41.49], [-2.52, 6.69, 41.03], [-0.3, 8.86, 41.15], [-1.42, 8.5, 40.76], [-2.75, 6.64, 38.89], [-1.06, 5.37, 38.51], [1.09, 7.51, 38.46], [0.01, 7.16, 38.02], [-1.47, 5.31, 36.34], [-0.36, 7.06, 35.85], [-2.51, 4.91, 35.85], [-3.55, 4.51, 35.35], [-5.69, 5.87, 33.7], [-3.96, 4.55, 33.21], [-1.81, 6.7, 33.21], [-2.24, 3.22, 32.71], [-4.37, 4.59, 31.06], [-2.64, 3.26, 30.57], [-1.11, 8.49, 30.57], [-1.54, 5.01, 30.07], [-3.61, 6.25, 28.39], [-1.93, 4.97, 27.95], [0.23, 7.11, 27.95], [-0.84, 6.74, 27.51], [-2.2, 4.92, 25.7], [-1.13, 6.7, 25.41], [-3.32, 4.53, 25.35], [-0.11, 8.45, 25.03], [1.42, 6.14, 41.49], [-1.9, 3.62, 41.03], [0.31, 5.78, 41.15], [-0.8, 5.42, 40.76], [-2.14, 3.57, 38.89], [-0.45, 2.29, 38.51], [1.7, 4.44, 38.46], [0.62, 4.08, 38.02], [-0.86, 2.24, 36.34], [0.26, 3.99, 35.85], [2.41, 6.14, 35.85], [1.36, 5.74, 35.35], [-0.77, 7.1, 33.7], [0.96, 5.78, 33.21], [-1.2, 3.63, 33.21], [2.68, 4.45, 32.71], [0.55, 5.82, 31.06], [2.27, 4.49, 30.57], [-0.5, 5.42, 30.57], [-0.92, 1.94, 30.07], [-2.99, 3.17, 28.38], [-1.33, 1.88, 27.97], [0.81, 4.03, 27.94], [-0.26, 3.66, 27.48], [-1.75, 1.8, 25.56], [-0.58, 3.59, 25.41], [1.5, 5.75, 25.09], [0.4, 5.39, 24.65], [-4.12, 7.98, 41.49], [-3.13, 9.77, 41.03], [-5.22, 7.63, 41.15], [-6.34, 7.27, 40.76], [-3.37, 9.72, 38.89], [-1.68, 8.44, 38.51], [-3.83, 6.29, 38.46], [-4.91, 5.93, 38.02], [-2.08, 8.39, 36.34], [-5.28, 5.83, 35.85], [-3.13, 7.98, 35.85], [-4.17, 7.58, 35.35], [-6.3, 8.95, 33.7], [-4.57, 7.62, 33.21], [-2.43, 9.77, 33.21], [-2.85, 6.3, 32.71], [-4.99, 7.66, 31.06], [-3.26, 6.34, 30.57], [-6.03, 7.26, 30.57], [-2.15, 8.08, 30.07], [-4.2, 9.33, 28.36], [-2.51, 8.06, 27.95], [-4.68, 5.9, 27.92], [-1.44, 9.86, 27.44], [-2.84, 7.97, 25.74], [-1.68, 9.79, 25.29], [-3.87, 7.63, 25.2], [-4.91, 7.31, 24.62], [-4.73, 11.05, 41.49], [-8.05, 8.54, 41.03], [-5.83, 10.7, 41.15], [-6.95, 10.34, 40.76], [-8.29, 8.49, 38.89], [-6.59, 7.21, 38.51], [-4.44, 9.36, 38.46], [-5.52, 9.0, 38.02], [-7.0, 7.16, 36.34], [-5.89, 8.91, 35.85], [-3.74, 11.06, 35.85], [-4.78, 10.65, 35.35], [-6.92, 12.02, 33.7], [-5.19, 10.69, 33.21], [-7.34, 8.54, 33.21], [-3.47, 9.37, 32.71], [-5.6, 10.74, 31.06], [-3.87, 9.41, 30.57], [-6.64, 10.33, 30.57], [-2.77, 11.16, 30.07], [-4.8, 12.39, 28.35], [-3.12, 11.13, 27.9], [-5.27, 8.96, 27.89], [-6.33, 8.59, 27.43], [-3.33, 11.06, 25.52], [-6.64, 8.6, 25.27], [-4.46, 10.72, 25.19], [-5.58, 10.37, 24.89]], "relaxed_positions_A": [[-4.31, 4.31, 6.51], [0.0, 6.18, 6.55], [0.0, 2.44, 6.56], [-2.15, 6.45, 8.15], [-2.15, 2.15, 8.15], [-2.16, 4.3, 9.68], [2.17, 4.3, 9.68], [-4.3, 4.3, 11.21], [0.0, 4.3, 11.21], [0.0, 6.45, 12.73], [0.0, 2.15, 12.73], [-2.15, 6.45, 14.25], [-2.15, 2.15, 14.25], [-2.15, 4.3, 15.77], [2.15, 4.3, 15.77], [-4.3, 4.3, 17.29], [0.0, 4.3, 17.29], [0.02, 6.47, 18.87], [0.01, 2.18, 18.77], [-2.13, 6.43, 20.43], [-2.07, 2.2, 20.37], [-2.18, 4.29, 22.04], [2.56, 4.31, 21.84], [0.24, 4.68, 22.67], [-8.61, 8.61, 6.51], [-4.3, 10.48, 6.55], [-4.3, 6.74, 6.56], [-6.45, 10.76, 8.15], [-6.45, 6.46, 8.15], [-6.47, 8.61, 9.68], [-2.14, 8.61, 9.68], [-8.61, 8.61, 11.21], [-4.3, 8.61, 11.21], [-4.3, 10.76, 12.73], [-4.3, 6.45, 12.73], [-6.45, 10.76, 14.25], [-6.45, 6.45, 14.25], [-6.45, 8.61, 15.77], [-2.15, 8.61, 15.77], [-8.61, 8.61, 17.29], [-4.3, 8.61, 17.29], [-4.31, 10.73, 18.79], [-4.32, 6.45, 18.89], [-6.44, 10.73, 20.32], [-2.22, 10.71, 20.4], [-6.86, 8.61, 21.86], [-2.13, 8.61, 22.07], [-4.55, 8.21, 22.7], [-0.0, 0.01, 6.51], [-8.6, 14.78, 6.55], [-8.6, 11.05, 6.56], [-10.75, 15.06, 8.15], [-10.76, 10.76, 8.15], [-10.77, 12.91, 9.68], [-6.44, 12.91, 9.68], [0.0, 0.0, 11.21], [-8.61, 12.91, 11.21], [-8.61, 15.06, 12.73], [-8.61, 10.76, 12.73], [2.15, 2.15, 14.25], [-10.76, 10.76, 14.25], [-10.76, 12.91, 15.77], [-6.45, 12.91, 15.77], [0.0, 0.0, 17.29], [-8.61, 12.91, 17.29], [-8.61, 15.05, 18.77], [-8.6, 10.77, 18.78], [2.13, 2.2, 20.3], [-6.46, 15.06, 20.28], [-11.05, 12.94, 21.81], [-6.19, 12.89, 21.85], [-8.62, 12.9, 21.84], [-9.67, 9.81, 41.47], [-8.68, 11.6, 41.01], [-6.47, 13.76, 41.13], [-7.58, 13.4, 40.75], [-8.92, 11.55, 38.88], [-7.23, 10.27, 38.49], [-5.08, 12.42, 38.44], [-6.16, 12.06, 38.0], [-7.64, 10.22, 36.32], [-6.52, 11.97, 35.83], [-8.68, 9.82, 35.83], [-5.41, 13.72, 35.34], [-7.55, 15.08, 33.68], [-5.82, 13.76, 33.19], [-7.98, 11.61, 33.19], [-4.1, 12.43, 32.7], [-6.23, 13.8, 31.04], [-4.51, 12.47, 30.55], [-7.27, 13.4, 30.55], [-7.7, 9.92, 30.05], [-9.77, 11.13, 28.35], [-8.05, 9.87, 27.87], [-5.9, 12.03, 27.93], [-7.0, 11.67, 27.54], [-8.25, 9.86, 25.63], [-7.19, 11.65, 25.38], [-9.41, 9.51, 25.37], [-6.24, 13.46, 25.14], [-10.28, 12.89, 41.47], [-9.3, 14.67, 41.01], [-11.38, 12.54, 41.13], [-8.2, 16.48, 40.75], [-9.53, 14.62, 38.88], [-7.84, 13.35, 38.49], [-9.99, 11.19, 38.44], [-6.77, 15.14, 38.0], [-8.25, 13.29, 36.32], [-7.14, 15.04, 35.83], [-9.29, 12.89, 35.83], [-10.33, 12.49, 35.34], [0.44, 0.95, 33.68], [-10.74, 12.53, 33.19], [-8.59, 14.68, 33.19], [-9.02, 11.2, 32.7], [-11.15, 12.57, 31.04], [-9.42, 11.24, 30.55], [-12.19, 12.17, 30.55], [-8.32, 12.99, 30.05], [-10.44, 14.2, 28.35], [-8.71, 12.93, 27.9], [-6.58, 15.09, 27.95], [-7.68, 14.75, 27.56], [-8.93, 12.88, 25.62], [-7.89, 14.69, 25.43], [-10.08, 12.52, 25.34], [-11.21, 12.17, 25.09], [2.01, 3.05, 41.47], [3.0, 4.84, 41.01], [0.91, 2.7, 41.13], [-0.21, 2.34, 40.75], [2.76, 4.79, 38.88], [-8.46, 16.42, 38.49], [-10.61, 14.27, 38.44], [-11.69, 13.91, 38.0], [-8.86, 16.37, 36.32], [0.85, 0.9, 35.83], [3.0, 3.06, 35.83], [1.96, 2.65, 35.34], [-0.17, 4.02, 33.68], [1.55, 2.69, 33.19], [3.7, 4.85, 33.19], [-9.63, 14.28, 32.7], [1.14, 2.73, 31.04], [-10.04, 14.32, 30.55], [0.1, 2.33, 30.55], [-8.93, 16.06, 30.05], [1.88, 4.39, 28.37], [-9.36, 16.01, 27.89], [-11.53, 13.86, 27.9], [0.3, 0.62, 27.45], [-9.66, 15.92, 25.61], [0.05, 0.52, 25.29], [2.12, 2.68, 25.23], [1.0, 2.36, 24.87], [-3.52, 4.9, 41.47], [-2.53, 6.68, 41.01], [-0.32, 8.85, 41.13], [-1.44, 8.49, 40.75], [-2.77, 6.63, 38.88], [-1.08, 5.36, 38.49], [1.07, 7.5, 38.44], [-0.01, 7.15, 38.0], [-1.49, 5.3, 36.32], [-0.38, 7.05, 35.83], [-2.53, 4.9, 35.83], [-3.57, 4.5, 35.34], [-5.7, 5.86, 33.68], [-3.98, 4.54, 33.19], [-1.83, 6.69, 33.19], [-2.26, 3.21, 32.7], [-4.39, 4.58, 31.04], [-2.66, 3.25, 30.55], [-1.13, 8.48, 30.55], [-1.55, 5.0, 30.05], [-3.61, 6.25, 28.38], [-1.94, 4.96, 27.92], [0.23, 7.1, 27.94], [-0.85, 6.73, 27.5], [-2.2, 4.92, 25.71], [-1.13, 6.7, 25.37], [-3.31, 4.54, 25.36], [-0.1, 8.45, 25.04], [1.4, 6.13, 41.47], [-1.92, 3.61, 41.01], [0.3, 5.77, 41.13], [-0.82, 5.41, 40.75], [-2.16, 3.56, 38.88], [-0.46, 2.28, 38.49], [1.69, 4.43, 38.44], [0.6, 4.07, 38.0], [-0.87, 2.23, 36.32], [0.24, 3.98, 35.83], [2.39, 6.13, 35.83], [1.35, 5.73, 35.34], [-0.79, 7.09, 33.68], [0.94, 5.77, 33.19], [-1.21, 3.62, 33.19], [2.66, 4.44, 32.7], [0.53, 5.81, 31.04], [2.26, 4.48, 30.55], [-0.51, 5.4, 30.55], [-0.94, 1.93, 30.05], [-3.0, 3.17, 28.38], [-1.35, 1.87, 27.92], [0.81, 4.02, 27.92], [-0.26, 3.66, 27.46], [-1.74, 1.79, 25.59], [-0.6, 3.6, 25.36], [1.5, 5.75, 25.1], [0.41, 5.4, 24.64], [-4.13, 7.97, 41.47], [-3.15, 9.76, 41.01], [-5.24, 7.62, 41.13], [-6.35, 7.26, 40.75], [-3.39, 9.71, 38.88], [-1.69, 8.43, 38.49], [-3.85, 6.28, 38.44], [-4.93, 5.92, 38.0], [-2.1, 8.38, 36.32], [-5.29, 5.82, 35.83], [-3.14, 7.97, 35.83], [-4.19, 7.57, 35.34], [-6.32, 8.94, 33.68], [-4.59, 7.61, 33.19], [-2.44, 9.76, 33.19], [-2.87, 6.28, 32.7], [-5.0, 7.65, 31.04], [-3.28, 6.33, 30.55], [-6.05, 7.25, 30.55], [-2.17, 8.07, 30.05], [-4.2, 9.33, 28.35], [-2.53, 8.05, 27.92], [-4.68, 5.9, 27.91], [-1.44, 9.85, 27.43], [-2.84, 7.96, 25.73], [-1.69, 9.79, 25.25], [-3.88, 7.62, 25.2], [-4.91, 7.31, 24.61], [-4.75, 11.04, 41.47], [-8.07, 8.53, 41.01], [-5.85, 10.69, 41.13], [-6.97, 10.33, 40.75], [-8.3, 8.48, 38.88], [-6.61, 7.2, 38.49], [-4.46, 9.35, 38.44], [-5.54, 8.99, 38.0], [-7.02, 7.15, 36.32], [-5.91, 8.89, 35.83], [-3.76, 11.05, 35.83], [-4.8, 10.64, 35.34], [-6.93, 12.01, 33.68], [-5.21, 10.68, 33.19], [-7.36, 8.53, 33.19], [-3.48, 9.36, 32.7], [-5.62, 10.73, 31.04], [-3.89, 9.4, 30.55], [-6.66, 10.32, 30.55], [-2.78, 11.15, 30.05], [-4.8, 12.38, 28.33], [-3.13, 11.12, 27.85], [-5.27, 8.96, 27.88], [-6.33, 8.59, 27.41], [-3.32, 11.07, 25.56], [-6.63, 8.59, 25.22], [-4.46, 10.72, 25.2], [-5.57, 10.37, 24.88]], "largest_force_eV_per_A": 0.047}, "notes_on_the_results": {"warnings": ["ZnTe's bare levels, and so the dipole, are those of its partly filled plane, and may be far from a real surface's. So may the line-up, where the crystals hardly bond.", "The joined cell has rearranged, moving an atom of Zn in ZnTe by 1.5 Å, and another search could end elsewhere.", "Alone, the slab of ZnTe has rearranged, moving an atom of Zn by 1.4 Å, much as in the joined cell. Its bare levels are that slab's, and the work is measured against it."]}, "run_times": ["structure search with the learned potential PET-MAD and D3 (268 atoms): 1,046 s on 16 vCPUs (AMD EPYC).", "r²SCAN+rVV10 potentials and edges of a bulk crystal in our DFT code, 2 runs (2 to 4 atoms): 4 s each on 16 vCPUs (AMD EPYC).", "HSE06 band edges of a bulk crystal in our DFT code, 2 runs (2 to 4 atoms): 6 to 26 s each on 16 vCPUs (AMD EPYC, Intel Xeon).", "r²SCAN+rVV10 relaxation of a slab in our DFT code, 5 runs (72 to 268 atoms): 87 to 2,193 s each on 16 vCPUs (AMD EPYC, Intel Xeon).", "r²SCAN+rVV10 single point of a slab in our DFT code, 5 runs (72 to 268 atoms): 64 to 1,039 s each on 16 vCPUs (AMD EPYC, Intel Xeon)."]}